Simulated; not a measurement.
{"formula": "ScTe3", "space_group": "Cmcm", "property": "orbital make-up of the electronic states", "method": {"name": "r²SCAN+rVV10, with Löwdin's projections of the states", "program": "our DFT code", "known_error": "In our tests on 61 crystals, our DFT code and VASP agreed within 0.05 eV on a centre and 1 point on a share nine times in ten, but another choice of orbitals often changes a share by 10 to 60% of itself, and typically moves a centre by 0.1 eV, or by 0.3 for an early metal's d and 0.7 for a metal's p."}, "notes": ["Our DFT code projects the states on free atoms' orbitals, made orthogonal by Löwdin's method, and our own script averages over energy, so counts and shares are approximate.", "A shell's centre is the mean energy of the middle 80% of its filled states, over all its element's atoms, and its marks are the means around their 10% and 90% points. Its count includes its share of the bonds, so a formally empty shell has one too.", "Energies are from the Fermi level, and states are counted down to −17 eV. A shell may have gaps between its marks, so its centre is a mean and needn't be a level. Weight in a distant band can pull a mark far out, and the centre too.", "Densities of states are of both spins, and are converged to about 5%, except beside narrow peaks and in dips. Those at the Fermi level are averaged over about 0.1 eV, so beside a steep edge they take in its tail.", "The rest of the states lies in shells that aren't named, such as most elements' outer s, or in no orbital, as between the atoms. Most metals' empty p shells aren't projected on, so their neighbours' counts and shares take in part of that weight.", "The d shell of Sc is wide enough to take in part of the neighbours' states, so its weight in the filled states and at the Fermi level can be too high.", "These states are calculated without spin–orbit coupling, which would split Te 5p."], "values": {"filled_shells": {"Sc 3d": {"electrons_per_atom": 1.8, "centre_eV": -2.07, "lower_mark_eV": -7.0, "upper_mark_eV": -0.7}, "Te 5s": {"electrons_per_atom": 1.9, "centre_eV": -11.33, "lower_mark_eV": -13.4, "upper_mark_eV": -7.0}, "Te 5p": {"electrons_per_atom": 4.3, "centre_eV": -3.02, "lower_mark_eV": -6.3, "upper_mark_eV": -0.8}}, "states_at_the_fermi_level_per_eV_per_atom": 0.23, "mean_states_per_eV_per_atom_in_ranges_from_the_fermi_level": {"−1.5 to 0 eV": 0.66, "−0.3 to 0 eV": 0.33, "0 to 0.3 eV": 0.19, "0 to 1.5 eV": 0.25}, "shares_at_the_fermi_level_percent": {"Te 5p": 82, "Sc 3d": 9, "Te 5s": 6, "the rest": 4}, "states_at_the_fermi_level_per_eV_per_atom_of_its_element": {"Sc 3d": 0.084, "Te 5s": 0.018, "Te 5p": 0.25}}, "structure": {"cell": {"a": 4.174, "b": 24.831, "c": 4.322}, "sites": [["Sc", "4c", 0, 0.1715, 0.25], ["Te", "4c", 0, 0.2925, 0.25], ["Te", "4c", 0, 0.5753, 0.25], ["Te", "4c", 0, 0.9247, 0.25]], "relaxed_in": "r²SCAN+rVV10", "starting_structure": "a guess, made by putting other elements into another crystal's structure, and relaxing or resizing it with learned potentials"}, "ground_state": {"method": "r²SCAN+rVV10", "program": "our DFT code", "energy_above_hull_meV_per_atom": 89, "magnetic_order": "none"}, "notes_on_the_results": {"notes": ["Within 1.5 eV of the Fermi level the density of states, per eV and atom and averaged over about 0.1 eV, is highest (1.03) at −1.35 eV. Within 1.5 eV of the Fermi level it is lowest (0.18) at +0.55 eV."]}, "run_times": {"this_property": ["Our DFT code, r²SCAN+rVV10 single point with density of states (8 atoms, 648 k-points, 3,840-point k-mesh for the density of states): 41 s on 16 vCPUs (AMD EPYC)."]}}